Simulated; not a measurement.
{"formula": "LaPt2Sb2", "space_group": "P2_1/m", "property": "surface energy and work function", "of": {"face": "(0 0 1)", "terminations": ["half a plane of Pt, with 2 Sb at 1.25 Å beneath it as cut", "half a plane of Pt, with La at 1.42 Å beneath it as cut"]}, "method": {"name": "r²SCAN on a slab", "program": "dft"}, "notes": ["The cut leaves half of one plane on each side, and a face that ends in a whole plane can have very different values.", "The slab's two sides differ, so its energy and stress are their means, and any pair of numbers is in the order of the terminations.", "The slab is bare and stoichiometric. A learned potential (PET-OMat) chose its cut and starting positions, from which r²SCAN relaxed it, with its middle held.", "The values leave out spin–orbit coupling."], "caution": "Some of these results are doubtful; see the notes after them.", "values": {"mean_surface_energy_J_per_m2": null, "work_function_eV": null}, "structure": {"cell": {"a": 4.781, "b": 4.685, "c": 10.278, "beta": 91.2}, "sites": [["La", "2e", 0.2355, 0.25, 0.2397], ["Pt", "2e", 0.2517, 0.25, 0.6218], ["Pt", "2e", 0.814, 0.25, 0.0066], ["Sb", "2e", 0.3038, 0.25, 0.8764], ["Sb", "2e", 0.7485, 0.25, 0.5024]], "relaxed_in": "r²SCAN", "starting_structure": "a guess, made by putting other elements into another crystal's structure, and relaxing or resizing it with learned potentials", "slab": {"atoms": 40, "thickness_A": 20.6, "surface_cell": {"a": 4.78, "b": 9.37, "gamma": 90.0}}}, "ground_state": {"method": "r²SCAN", "program": "dft", "energy_above_hull_meV_per_atom": 8, "magnetic_order": "none"}, "notes_on_the_results": {"notes": ["More than 3.5 Å below the face, neighbouring atoms move 0.5 Å against each other as the slab relaxes, so it may no longer be a piece of this crystal. So its figures are unreliable, and none is given as a value.", "The cut breaks 17.9 La–Sb (3.54 to 3.61 Å), 11.2 Pt–Sb (2.62 to 2.70 Å) and 8.9 La–Pt (3.62 to 3.66 Å) bonds per nm², for the two new faces together.", "The remaining notes are on the crystal's structure and ground state.", "Learned potentials relaxed some other structures of this formula and put them higher, and DFT didn't calculate them, so one may still be lower."], "on_the_method": {"known_error": "None applies, since it gives no value."}}, "run_times": {"this_property": ["The learned potential PET-OMat, first guess at the structure, which DFT may not use (10 atoms): 13 s on 4 vCPUs (AMD EPYC).", "The learned potential PET-OMat, screening and relaxations of candidate slabs, 3 runs (at most 112 atoms): from 35 s (1 face) to 4.7 min (14 faces) on 16 vCPUs, summing to 6.1 min.", "r²SCAN relaxation in a fixed cell, 4 runs (cell with vacuum): from 33 s (20 atoms, 64 k-points, 5 steps) to 5.2 min (40 atoms, 32 k-points, 12 steps) on 16 vCPUs, summing to 9.7 min.", "r²SCAN single point, 8 runs: from 17 s (10 atoms, 1,008 k-points) to 3.3 min (40 atoms, 72 k-points, cell with vacuum) on 16 vCPUs, summing to 7.8 min.", "Together these used 6.3 vCPU-hours.", "These runs were for 4 cuts of its faces together."]}}